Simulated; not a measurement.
{"property": "energy of slip along a plane", "host": "Ni2Si", "host_structure": "Co2Si-type", "slip": "slip by [1 0 0] on (0 0 1)", "series": ["The slip by [1 0 0] on (0 0 1) in Co2Si-type crystals", "Slip in Co2Si-type Ni2Si"], "definition": "It's the generalised stacking-fault energy: the excess over the perfect crystal, for each unit of area, as the crystal above a plane slips on that below. Its highest value is the unstable fault energy, and isn't a dislocation's Peierls barrier. On the straight path the atoms and the cell relax only along the normal. No atom relaxes along the vector, and the plane keeps its smallest cell, so a lower route may exist. This slip was chosen for its wide gap and short vector, and needn't be one that the crystal uses. Where the plane has unlike gaps between its layers of atoms, the curve is for one of them, which the structure shows.", "method": "r²SCAN, with plane waves and PAW, in a leaning periodic cell of 36 atoms with no vacuum, and one slip plane in its 21 Å. The learned potential PET-MAD mapped 187 shifts, up to 1.7 Å to either side of the straight path, in each of 3 gaps between atomic planes, and chose the gap. It found no route over 4% lower, and r²SCAN's top fell by under 2% when it was shaken and freed sideways. The plane waves faded out smoothly about a cutoff of 480 eV, with Gaussian smearing of 0.2 eV, and energies are taken to zero width. It was relaxed on 9×7×2 k-points, and its energy is on 15×12×2. The DFT code's search for lower electronic states ran on each final structure, on the coarser mesh, and included magnetic ones. PBEsol, RPBE and LDA repeated the highest points as single points on r²SCAN's structures, at 360, 360 and 360 eV. The structures were scaled by 0.999 for PBEsol, 1.019 for RPBE and 0.990 for LDA, which brings the pure host to that functional's own volume. There is no spin–orbit coupling, and no vibration or temperature. Neighbours are listed out to 2.80 Å, or to 1.22 times the nearest one's distance if that is more.", "known_errors": "The energy of slip hasn't been checked against measurements. Cells half as long again moved six curves' tops by 0.3% on average. A search on a wider grid, with about four times the points, found no lower unbroken path for any of 20 curves drawn at random.", "geometry_r2SCAN": {"vector_in_the_printed_cells_ang": [0.0, 4.93, 0.0], "its_length_ang": 4.93, "gap_between_the_atomic_planes_ang": 0.643}, "straight_path": {"highest_energy_mJ_per_m2": {"r2SCAN": 1562, "PBEsol": 1520, "RPBE": 1334, "LDA": 1592}, "agreement": "The methods agree on the sign. They span 258, or 17% of their mean size.", "its_share_of_the_vector": 0.62, "steepest_slope_r2SCAN_GPa": 15.56, "curve_r2SCAN": {"share_of_the_vector": [0.062, 0.125, 0.188, 0.25, 0.312, 0.375, 0.438, 0.5, 0.562, 0.625, 0.688, 0.75, 0.812, 0.875, 0.938], "energy_mJ_per_m2": [238, 703, 1079, 1293, 1373, 1361, 1329, 1352, 1465, 1562, 1530, 1344, 1020, 611, 205], "restoring_stress_GPa": [13.92, 14.36, 9.42, 4.58, 0.8, -1.3, -0.44, 1.76, 4.27, 1.35, -3.37, -8.18, -12.14, -13.97, -11.51], "expansion_along_the_normal_ang": [-0.01, 0.04, 0.13, 0.22, 0.28, 0.28, 0.25, 0.2, 0.2, 0.22, 0.19, 0.14, 0.09, 0.06, 0.03], "shortest_distance_across_the_plane_ang": ["Si–Ni 2.21", "Si–Ni 2.19", "Si–Ni 2.20", "Si–Ni 2.23", "Si–Ni 2.26", "Si–Ni 2.31", "Si–Ni 2.38", "Si–Si 2.35", "Si–Si 2.36", "Si–Si 2.39", "Ni–Ni 2.36", "Si–Ni 2.34", "Si–Ni 2.33", "Si–Ni 2.35", "Si–Ni 2.30"]}, "at_the_highest_point_r2SCAN": {"on_the_coarser_mesh_mJ_per_m2": 1558, "nearest_inequivalent_atoms": [{"element": "Ni", "height_ang": -1.69, "neighbours_ang": "2 Si at 2.242, 2 Si at 2.300, 2 Ni at 2.555, 1 Ni at 2.584, 2 Ni at 2.623, 1 Si at 2.679, 2 Ni at 2.702", "bader_charge_e": -0.42}, {"element": "Ni", "height_ang": -0.9, "neighbours_ang": "2 Si at 2.247, 1 Si at 2.298, 2 Ni at 2.404, 1 Ni at 2.535, 1 Ni at 2.599, 2 Ni at 2.623, 1 Si at 2.677", "bader_charge_e": -0.37}, {"element": "Si", "height_ang": -0.57, "neighbours_ang": "2 Ni at 2.242, 1 Ni at 2.298, 1 Ni at 2.328, 1 Si at 2.388, 2 Ni at 2.412, 1 Ni at 2.677", "bader_charge_e": 0.51}, {"element": "Ni", "height_ang": 0.57, "neighbours_ang": "2 Ni at 2.404, 1 Ni at 2.443, 2 Ni at 2.480, 2 Si at 2.506, 2 Ni at 2.526, 1 Ni at 2.584, 1 Si at 2.798, 2 Si at 2.845", "bader_charge_e": -0.02}, {"element": "Ni", "height_ang": 0.85, "neighbours_ang": "2 Si at 2.400, 2 Si at 2.412, 1 Si at 2.456, 2 Ni at 2.480, 2 Ni at 2.568, 1 Ni at 2.773, 1 Ni at 2.815", "bader_charge_e": -0.25}, {"element": "Si", "height_ang": 1.74, "neighbours_ang": "3 Ni at 2.278, 1 Ni at 2.325, 1 Si at 2.388, 2 Ni at 2.400, 2 Ni at 2.506, 1 Ni at 2.664", "bader_charge_e": 0.47}], "cell_ang": [[3.699, 0.0, 0.0], [0.0, 4.93, 0.0], [0.0, -1.849, 21.247]], "atoms_ang": ["Ni 0.925 2.256 0.265", "Ni 0.925 4.720 0.874", "Si 2.774 1.034 1.535", "Ni 2.774 3.307 1.899", "Ni 0.925 1.623 2.758", "Si 0.925 3.896 3.129", "Ni 2.774 0.209 3.758", "Ni 2.774 2.674 4.369", "Si 0.925 1.431 5.080", "Ni 0.925 4.087 5.423", "Ni 2.774 0.842 6.212", "Si 2.774 3.499 6.546", "Ni 0.925 0.407 7.685", "Ni 0.925 2.872 7.962", "Si 2.774 4.115 8.854", "Ni 2.774 1.458 9.048", "Ni 0.925 -0.226 10.044", "Si 0.925 2.047 10.276", "Ni 2.774 3.290 11.027", "Ni 2.774 0.826 11.592", "Si 0.925 -0.418 12.294", "Ni 0.925 2.239 12.608", "Ni 2.774 -1.006 13.494", "Si 2.774 1.650 13.838", "Ni 0.925 0.407 14.513", "Ni 0.925 2.872 15.111", "Si 2.774 -0.815 15.771", "Ni 2.774 1.458 16.132", "Ni 0.925 -0.226 16.989", "Si 0.925 2.047 17.357", "Ni 2.774 3.290 18.010", "Ni 2.774 0.826 18.621", "Si 0.925 -0.418 19.272", "Ni 0.925 2.239 19.642", "Ni 2.774 -1.006 20.495", "Si 2.774 1.650 20.867"]}}, "perfect_crystal_r2SCAN": {"space_group": "Pnma (62)", "unstrained_cell_to_which_the_indices_refer": {"a_ang": 4.93, "b_ang": 3.698, "c_ang": 7.01, "alpha": 90.0, "beta": 90.0, "gamma": 90.0}, "bulk_modulus_at_fixed_shape_and_sites_GPa": 227, "atoms": [{"element": "Ni", "neighbours_ang": "2 Si at 2.319, 1 Si at 2.393, 4 Ni at 2.542, 2 Si at 2.549, 1 Ni at 2.560, 1 Ni at 2.614, 2 Ni at 2.686", "bader_charge_e": -0.19}, {"element": "Si", "neighbours_ang": "3 Ni at 2.293, 1 Ni at 2.305, 2 Ni at 2.319, 1 Ni at 2.393, 2 Ni at 2.549, 1 Ni at 2.684", "bader_charge_e": 0.56}, {"element": "Ni", "neighbours_ang": "3 Si at 2.293, 1 Si at 2.305, 2 Ni at 2.543, 1 Ni at 2.560, 1 Ni at 2.614, 2 Ni at 2.639, 1 Si at 2.684, 2 Ni at 2.686", "bader_charge_e": -0.37}]}, "run_times": ["r²SCAN relaxation of the perfect crystal, in the DFT code (12 atoms): 163 s on 8 vCPUs (AMD EPYC).", "a search of paths of slip on the learned potential PET-MAD (24 atoms): 132 s on 16 vCPUs (AMD EPYC).", "r²SCAN single points of the perfect crystal, in the DFT code (36 atoms): 207 s on 8 vCPUs (AMD EPYC).", "r²SCAN relaxations and single points along a slip, in the DFT code, 16 runs (36 atoms): 194 to 648 s each on 16 vCPUs (AMD EPYC).", "PBEsol search for the perfect crystal's volume, in the DFT code (12 atoms): 24 s on 8 vCPUs (AMD EPYC).", "PBEsol single points on r²SCAN's structures, in the DFT code (36 atoms): 86 s on 16 vCPUs (AMD EPYC).", "RPBE search for the perfect crystal's volume, in the DFT code (12 atoms): 45 s on 8 vCPUs (AMD EPYC).", "RPBE single points on r²SCAN's structures, in the DFT code (36 atoms): 94 s on 16 vCPUs (AMD EPYC).", "LDA search for the perfect crystal's volume, in the DFT code (12 atoms): 35 s on 8 vCPUs (AMD EPYC).", "LDA single points on r²SCAN's structures, in the DFT code (36 atoms): 76 s on 16 vCPUs (AMD EPYC)."]}